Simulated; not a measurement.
{"material": "amorphous Si₂₀Te₈₀", "family": "chalcogenide glasses", "design": {"Ge": 0, "As": 0, "Sb": 0, "Si": 20, "Ga": 0, "chalcogens": {"Te": 100}}, "nominal_atomic_percent": {"Si": 20, "Te": 80.0}, "method": "One small cell of this glass, which a learned potential quenched from the melt. r²SCAN-D3 in the DFT code relaxed the atoms without spin, in a cell whose volume the potential had set, and HSE06 was run on the result. A gap lies between a cell's highest filled and lowest empty levels at Γ. The gap without tail states leaves about four orbitals per hundred atoms out of each band. The formation energy is from the elements' crystals, with no correction. The quench is many orders of magnitude faster than any real melt's, and the glass has no hydrogen or pores, so a deposited film may be denser or lighter. This composition may crystallise or unmix when it is really melted. In tests r²SCAN-D3 lowered the potential's resting cells by 20 to 75 meV/atom, so the potential's structures are approximate.", "check_against_measurements": "None of these values has been checked against measurements.", "atoms_in_the_cell": {"Si": 16, "Te": 64}, "shows_crystalline_order": false, "formation_energy_ev_per_atom": 0.063, "r2scan_gap_ev": 0.169, "r2scan_gap_without_tail_states_ev": 1.026, "hse06_gap_ev": 0.28, "hse06_gap_without_tail_states_ev": 1.359, "relaxation": {"converged": true, "steps": 27, "energy_change_ev": -3.063, "largest_force_left_ev_per_angstrom": 0.04}, "structure_from_the_learned_potential": {"cubic_cell_side_angstrom": 14.331, "positions_angstrom": {"Si": [[0.324, 3.873, 6.042], [4.58, 5.434, 3.299], [7.309, 2.586, 3.98], [2.639, 0.394, 13.737], [0.38, 0.063, 6.081], [11.533, 12.81, 0.248], [4.519, 12.171, 12.929], [12.334, 6.029, 13.961], [11.806, 0.141, 11.163], [12.314, 6.864, 6.119], [10.311, 6.416, 12.847], [10.822, 13.928, 7.678], [2.218, 3.256, 7.379], [11.601, 9.664, 13.74], [0.295, 13.11, 2.282], [9.455, 8.232, 5.847]], "Te": [[8.355, 2.295, 6.277], [7.082, 9.135, 2.969], [1.621, 12.899, 4.43], [8.383, 6.733, 0.11], [4.019, 9.72, 7.734], [1.61, 8.089, 12.898], [0.897, 5.389, 4.086], [5.288, 1.08, 3.831], [2.889, 9.35, 3.537], [13.58, 1.922, 4.836], [4.181, 9.795, 13.699], [9.712, 11.072, 0.295], [10.721, 0.589, 13.448], [9.323, 12.094, 8.605], [7.07, 3.56, 12.617], [12.12, 13.25, 2.669], [7.23, 13.392, 3.149], [4.941, 12.327, 8.402], [14.236, 7.927, 4.935], [5.185, 11.068, 3.598], [0.983, 10.979, 1.149], [12.912, 4.891, 7.565], [4.553, 13.655, 0.653], [12.456, 3.989, 1.075], [9.717, 4.195, 1.282], [6.98, 0.76, 11.694], [13.393, 11.533, 13.228], [10.055, 0.3, 5.399], [7.118, 12.338, 6.756], [2.601, 6.734, 8.784], [10.434, 6.304, 4.525], [7.062, 5.081, 3.669], [9.177, 10.254, 4.367], [0.448, 8.381, 9.327], [5.253, 3.115, 0.338], [1.366, 10.49, 7.806], [11.261, 8.635, 7.57], [5.729, 3.984, 9.289], [4.546, 4.09, 6.737], [4.582, 6.546, 0.991], [1.755, 4.209, 9.667], [12.536, 3.577, 11.214], [13.163, 12.941, 7.51], [1.807, 6.743, 0.984], [11.549, 11.978, 10.765], [3.109, 2.753, 12.94], [7.274, 7.511, 6.907], [12.492, 8.053, 1.131], [7.599, 8.994, 9.2], [6.255, 7.352, 10.964], [10.556, 1.456, 9.358], [2.333, 0.751, 7.58], [3.142, 3.354, 3.551], [14.141, 1.069, 11.173], [9.86, 4.687, 11.078], [5.515, 1.194, 9.397], [2.502, 13.166, 11.748], [14.067, 5.864, 12.138], [0.65, 0.87, 0.9], [10.88, 8.556, 11.601], [8.755, 1.558, 2.147], [6.974, 9.078, 13.063], [4.025, 7.257, 5.018], [6.735, 12.089, 11.746]]}}, "structure_relaxed_by_dft": {"cubic_cell_side_angstrom": 14.331, "positions_angstrom": {"Si": [[0.033, 4.037, 6.298], [4.437, 5.32, 3.106], [7.148, 2.503, 3.82], [2.699, 14.293, 13.67], [0.085, 0.112, 5.874], [11.627, 12.95, 0.127], [4.696, 11.925, 12.798], [12.26, 6.117, 13.945], [12.372, 0.284, 10.97], [12.337, 7.102, 6.49], [10.235, 6.545, 12.85], [10.812, 13.871, 7.528], [1.843, 3.104, 7.578], [11.547, 9.772, 13.843], [0.359, 13.079, 2.265], [9.508, 8.366, 6.031]], "Te": [[8.153, 2.324, 6.145], [7.299, 9.418, 3.04], [1.674, 13.096, 4.414], [8.385, 6.706, 0.271], [3.926, 9.975, 8.647], [1.418, 8.101, 12.739], [0.103, 5.538, 4.247], [5.047, 1.127, 3.606], [3.329, 9.316, 3.069], [13.372, 2.161, 4.872], [4.844, 9.593, 13.811], [9.705, 11.281, 0.315], [11.157, 0.783, 13.21], [9.36, 12.245, 8.804], [7.584, 3.832, 12.551], [12.182, 13.214, 2.595], [7.415, 13.537, 3.109], [4.619, 12.487, 7.636], [0.122, 7.995, 5.471], [5.313, 11.031, 4.205], [0.874, 10.865, 1.256], [12.779, 5.101, 7.947], [4.507, 13.169, 0.684], [12.311, 4.11, 1.104], [9.705, 4.543, 1.916], [7.61, 1.096, 11.815], [13.489, 11.482, 13.26], [9.845, 0.337, 5.316], [7.221, 11.864, 6.795], [2.369, 6.426, 8.423], [10.618, 6.529, 4.736], [6.879, 5.026, 3.72], [9.39, 10.393, 4.484], [0.496, 8.234, 9.621], [5.841, 2.068, 14.226], [1.133, 10.488, 8.177], [11.172, 8.885, 7.86], [5.546, 3.816, 9.396], [4.284, 3.639, 6.896], [4.303, 6.052, 0.708], [1.57, 4.086, 9.871], [12.122, 3.584, 11.469], [12.731, 12.601, 6.403], [1.751, 7.119, 1.085], [12.182, 12.171, 10.486], [3.54, 2.215, 12.782], [7.268, 7.517, 6.803], [12.408, 8.103, 1.189], [7.032, 9.351, 8.85], [6.603, 7.271, 10.746], [11.414, 1.55, 8.94], [1.442, 0.601, 7.919], [3.068, 3.291, 3.705], [0.215, 1.471, 11.407], [9.774, 5.107, 10.827], [5.668, 1.023, 9.919], [2.46, 12.641, 11.77], [14.036, 5.836, 12.17], [0.723, 0.702, 0.724], [10.806, 8.71, 11.688], [8.62, 1.572, 1.942], [7.312, 8.994, 12.78], [3.791, 7.165, 4.726], [6.603, 12.367, 11.277]]}}, "run_times": ["a learned potential's quench at 0.5 K/ps in LAMMPS, 4 melts to a run, 4 runs (400 atoms): 5,712 to 5,797 s each on 4 vCPUs (AMD EPYC).", "a learned potential's quench of 6 small cells in LAMMPS (80 atoms): 185 s on 4 vCPUs (AMD EPYC).", "r²SCAN-D3 relaxation, 6 runs (80 atoms): 389 to 1,186 s each on 16 vCPUs (AMD EPYC, Intel Xeon).", "r²SCAN-D3 single point, 6 runs (80 atoms): 29 to 65 s each on 16 vCPUs (Intel Xeon).", "HSE06 single point, 6 runs (80 atoms): 264 to 560 s each on 16 vCPUs (Intel Xeon)."]}